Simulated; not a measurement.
{"what": "One Ar atom of 25 eV hits α-cristobalite SiO₂(101) with 4.9 F per nm², along the normal, as an ion from a plasma would", "aimed_at": "point 1 of an evenly scattered sequence", "series": "Other records change one of the energy, the projectile, the angle, the aim and the surface.", "method": "Born–Oppenheimer dynamics on r²SCAN forces from plane-wave PAW DFT in VASP, at a cutoff of 400 eV, with the PAW files O_GW_new, Si_GW, H_GW, F_GW_new and Ar_GW, the Γ point, Gaussian smearing of 0.08 eV and no dipole correction. Our script moved the atoms by velocity Verlet, with a varying time step. The slab was relaxed in r²SCAN, to forces of 0.03 eV/Å, and starts at rest, with no thermal or zero-point motion. The Ar arrives as a neutral atom with 25 eV far from the surface, and stands for an ion that has been neutralised on its way in. The atoms at the slab's back are on weak springs, with friction and a mass of at least 16 daltons, so that they take up the shock as a deep solid would. Atoms over 5.1 Å to the side of the first contact have a weaker friction, which takes up what would have spread sideways, unless the projectile has touched them or they're off their sites. Spin-polarised states are tried as atoms come loose. They're also tried every 70 steps while a bond is broken. If a trial's state is lower, and the atom or group that gains the moment is loose, that gets the difference back as motion, having been pulled back by too high a state. Otherwise the difference is lost. Whatever comes clear of the slab is taken out of the cell, and its energy is corrected for the rest of its way by calculating it and the slab apart. The run ends 60 fs after the last atom had 1 eV or was on its way out, or at a limit of time or steps. It goes on for up to 510 fs after the hardest collision while a halogen, or a projectile heavier than He, is driven in and most of the energy is potential, since it may then rebound. If a bond has changed, an atom other than H is over 2 Å from its place, or the slab has gained or lost an atom, it's then relaxed with its back held, which is a sudden quench.", "surface": "The slab was cut from the bulk crystal, with two sheets of tetrahedra. Its lowest layers are held at the bulk's places, and their cut bonds are capped with H. Its top was annealed with the learned potential PET-MAD-S 1.6, and r²SCAN+rVV10 then chose among several forms. For this impact it was thickened by 4.0 Å of its crystal. The cell is Si₄₈O₈₈F₈H₈, over 163 Å², and 12.2 Å thick. Here only 40 atoms count as its back, and the rest are free.", "known_errors": "This is one trajectory, and no yield or mean. The first collision changes smoothly with the aim and the energy, but what leaves and what damage stays can change wholly with a shift of a few tenths of an Å, as a real surface's vibrations would bring. The surface is undamaged, where one under a plasma is soon disordered. The electrons stay in their ground state, so an ion's neutralisation energy and any heating of the electrons are left out. Along the part of its path that lies no more than 1 Å outside the slab, Lindhard and Scharff's formula puts the projectile's loss to them at 0.9 eV (4% of its energy), which is only a rough guide for so slow an atom, and ignores the slab's gap, which should lessen it. The usual cells' sizes and frictions were tested with the learned potential NEP89 and a ZBL repulsion, on 780 impacts of Ar at 25 to 75 eV on 13 surfaces, against cells of about 800 to 1,500 atoms, which for the amorphous ones were wider but no deeper. The projectile's fate was the same in 97%, and the energy that it kept differed by a mean 0.4% of the impact's. Where either cell lost an atom off its top, both lost as many in about 70%. The counts of broken bonds differed by 28% of their mean. This sort of impact hasn't been checked against measurements.", "depths": "Depths count down from the host's top, which is the highest atom of its own elements in the slab at rest, outside any loose molecule, and are negative above that. Bonds are judged by distance.", "first_atoms_near_the_line_of_flight_in_r²SCAN": [{"atom": "F", "depth_Å": -0.9, "off_the_line_by_Å": 0.67, "bonded_to": "1 Si", "its_shortest_bond_Å": 1.58, "Bader_charge_e": -0.83}, {"atom": "Si", "depth_Å": 0.55, "off_the_line_by_Å": 1.21, "bonded_to": "3 O and 1 F", "its_shortest_bond_Å": 1.58, "Bader_charge_e": 3.24}, {"atom": "O", "depth_Å": 1.56, "off_the_line_by_Å": 0.29, "bonded_to": "2 Si", "its_shortest_bond_Å": 1.61, "Bader_charge_e": -1.61}, {"atom": "Si", "depth_Å": 1.56, "off_the_line_by_Å": 1.71, "bonded_to": "4 O", "its_shortest_bond_Å": 1.61, "Bader_charge_e": 3.23}], "outcome_in_r²SCAN": "The Ar is reflected, and keeps 2.76 eV (11.0% of its energy). Nothing else leaves within 240 fs. Once relaxed, atoms of the slab that have moved by over 1 Å: 1 O and 1 F (the deepest began 1.0 Å beneath the host's top). The furthest move is 2.42 Å. Bonds between its remaining atoms that are broken: 1 Si–O. New ones: 1 Si–F (1.66 Å).", "the_trajectory_in_r²SCAN": {"fs": 240, "steps": 104, "the_projectile's_greatest_depth_Å": -0.54, "its_closest_approaches_Å": {"F": 1.59, "O": 2.12, "Si": 2.26}, "what_came_clear": [{"what": "Ar", "through": "the top", "clear_after_fs": 180, "kinetic_energy_far_away_eV": 2.76, "degrees_from_the_normal": 33, "turned_by_degrees": 147, "cost_of_the_rest_of_its_way_when_taken_out_eV": 0.02}], "greatest_kinetic_energy_of_one_of_the_slab's_atoms_eV": {"Si": {"in_the_trajectory": 7.38, "from_a_head-on_collision_of_two_free_atoms": 24.24}, "O": {"in_the_trajectory": 4.91, "from_a_head-on_collision_of_two_free_atoms": 20.42}, "F": {"in_the_trajectory": 4.51, "from_a_head-on_collision_of_two_free_atoms": 21.84}}, "where_the_energy_is_at_the_end_eV": {"the_motion_of_all_that_left": 2.76, "the_motion_of_all_that_stayed": 7.33, "potential_energy": 10.22, "taken_up_by_friction": 4.92, "lost_by_the_total's_error": -0.24}, "some_steps": {"columns": ["fs", "the projectile's depth, Å", "its kinetic energy, eV", "its nearest atom, Å", "the slab's kinetic energy, eV", "the potential energy, eV"], "rows": [[1.2, -4.07, 25.0, "F 3.24", 0.0, -0.01], [7.1, -3.42, 24.85, "F 2.60", 0.0, 0.13], [13.0, -2.78, 23.23, "F 2.01", 0.05, 1.66], [20.4, -2.08, 12.84, "F 1.59", 3.15, 8.96], [31.6, -1.48, 7.28, "F 2.04", 11.91, 5.7], [42.7, -1.07, 6.88, "O 2.46", 10.16, 7.88], [54.7, -0.71, 3.87, "O 2.12", 9.9, 11.12], [102.6, -0.95, 1.62, "F 2.45", 8.79, 14.29], [122.7, -1.45, 2.25, "F 2.36", 8.82, 13.24], [141.4, -1.99, 2.69, "F 2.82", 8.37, 12.77], [177.4, -3.1, 2.78, "O 3.70", 8.72, 11.1], [219.4, null, null, null, 7.18, 11.14]]}}, "the_hardest_collision": {"about": "The step with the greatest force on the projectile, before anything had left. Its potential energy counts from the slab at rest and the projectile far away, and is a single point in each method on r²SCAN's structures.", "fs": 20.4, "depth_Å": -2.08, "nearest_atom": "F", "distance_Å": 1.59, "r²SCAN_force_eV_per_Å": 28.1, "the_projectile's_kinetic_energy_eV": 12.84, "potential_energy_eV": {"r²SCAN": 8.96, "r²SCAN+rVV10": 8.86, "PBEsol": 8.62, "RPBE": 9.36}, "the_methods'_spread": "0.74 eV, which is 3% of the impact's energy"}, "afterwards": {"about": "The slab was relaxed in r²SCAN to forces of 0.05 eV/Å, which can leave a few tenths of an eV of strain. The lasting energy is that of this slab, and of each atom or group that was taken out, relaxed and at rest, over the untouched slab's and the free projectile's. The other methods' are single points on r²SCAN's structures.", "lasting_energy_eV (negative is downhill)": {"r²SCAN": 3.29, "r²SCAN+rVV10": 3.25, "PBEsol": 3.04, "RPBE": 3.18}, "methods_on_its_sign": "they agree", "starting_places_with_no_like_atom_within_1_Å": "1 O and 1 F", "the_furthest_moves_of_over_1_Å": ["O from -1.84 -1.55 -0.99 to -0.32 -1.22 -2.84", "F from -0.36 -0.56 0.90 to -1.77 -1.41 -0.57"]}, "starting_structure": {"about": "36 atoms at and beneath the first contact, relaxed in r²SCAN. All places are in Cartesian Å, with x and y from the aim, and z from the host's top. The line of flight crosses x = y = 0 at z = 3.33.", "cell": [[12.857, 0.0, 0.0], [-2.052, 12.692, 0.0], [0.0, 0.0, 26.2]], "r²SCAN_gap_on_these_k-points_eV": 6.71, "atoms": ["F -0.39 3.13 1.35", "F 3.33 -0.04 1.34", "F -0.36 -0.56 0.90", "F -4.09 2.61 0.90", "F 3.37 -3.74 0.90", "O 1.12 4.71 0.00", "O -4.28 -1.64 -0.01", "O -0.55 -4.81 0.00", "O 4.85 1.53 -0.01", "Si 3.55 0.57 -0.09", "Si -0.17 3.74 -0.08", "O -1.48 4.59 -0.49", "O 2.25 1.42 -0.50", "Si -0.34 -1.16 -0.55", "Si -4.07 2.01 -0.55", "O 0.57 -2.49 -0.57", "O -3.16 0.68 -0.57", "O -1.84 -1.55 -0.99", "O 1.89 -4.73 -0.99", "Si -3.30 -0.87 -1.03", "Si 0.42 -4.04 -1.03", "O 0.01 2.56 -1.17", "O 3.73 -0.62 -1.17", "O 0.28 -0.07 -1.56", "Si 1.03 1.37 -1.56", "O -3.44 3.10 -1.56", "Si 4.75 -1.80 -1.57", "O -3.91 -0.99 -2.53", "O -0.19 -4.16 -2.53", "O 1.57 1.61 -3.06", "O -2.37 0.54 -4.01", "O 1.36 -2.64 -4.01", "O -1.25 -2.74 -4.46", "Si 1.56 1.01 -4.56", "O 2.47 -0.32 -4.65", "O 0.06 0.62 -5.05"]}, "run_times": ["r²SCAN relaxation in VASP (152 atoms): 3,633 s on 32 vCPUs (Intel Xeon).", "single points of a free atom or molecule in VASP, in several spin states (r²SCAN) (1 atoms): 32 s on 16 vCPUs (AMD EPYC).", "a leg of a r²SCAN trajectory in VASP, 2 runs (153 atoms): 611 to 7,263 s each on 32 vCPUs (AMD EPYC).", "r²SCAN relaxation in VASP, after an impact (152 atoms): 2,600 s on 32 vCPUs (AMD EPYC).", "single points in VASP (r²SCAN, r²SCAN+rVV10, PBEsol, RPBE), 3 runs (152 to 153 atoms): 226 to 412 s each on 32 vCPUs (AMD EPYC, Intel Xeon).", "single points of a free atom or molecule in VASP, in several spin states (r²SCAN, r²SCAN+rVV10, PBEsol, RPBE) (1 atoms): 54 s on 16 vCPUs (AMD EPYC).", "r²SCAN single point in VASP, with Bader's charges by critic2 (152 atoms): 305 s on 32 vCPUs (AMD EPYC)."]}